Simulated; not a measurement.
{"series": "Adsorption of the methylsilanes on amorphous InGaZnO₄ with 6.9 OH per nm²", "what_changes": "the number of methyl groups", "about": "These values are gathered from the members' own records, and the series may have further members that aren't given here. A pair of members is compared in the methods that have both. The methods disagree on it if two put it in opposite orders, each by more than any stated margin, and it's otherwise too close to tell if one is within that margin. Signs are counted likewise. A percentage is null where the mean size is within the margin. Agreement between methods doesn't show that they're right.", "quantities": [{"quantity": "adsorption energy, in eV", "methods_and_checks": ["Plane-wave PAW DFT, with one adsorbate in a periodic slab's cell. A learned potential proposed the poses, r²SCAN+rVV10 relaxed the best, and the other functionals took its lowest structure, which they relaxed again on metals and left as it was elsewhere, so another form may be lower in them. Each value is for the lowest structure found in which the adsorbate stays whole, counted from the clean slab and the free adsorbate, and is negative for binding. A member that reacted in every start, or in effect in its lowest structure, is missing. Reactions weren't searched for and no barrier was calculated, so a member with no remark on a lower product may be only metastable too. Members can also differ in their cell, as each one's coverage shows, and unlike surfaces in their slab's thickness and in how fully they're ended."], "members": [{"member": "SiH4", "note": "0.9 per nm²; no bond to the surface; counted from a metastable form of the clean slab; its class is unchecked against measurements", "r²SCAN+rVV10": -0.37, "rev-vdW-DF2": -0.31, "RPBE-D3": -0.33, "HSE06-D3": -0.42, "ωB97M-V": -0.4}, {"member": "SiHMe3", "note": "0.9 per nm²; no bond to the surface; counted from a metastable form of the clean slab; its class is unchecked against measurements", "r²SCAN+rVV10": -0.59, "rev-vdW-DF2": -0.54, "RPBE-D3": -0.69, "HSE06-D3": -0.69, "ωB97M-V": -0.61}, {"member": "SiMe4", "note": "0.9 per nm²; no bond to the surface; counted from a metastable form of the clean slab; its class is unchecked against measurements", "r²SCAN+rVV10": -0.6, "rev-vdW-DF2": -0.5, "RPBE-D3": -0.64, "HSE06-D3": -0.69, "ωB97M-V": -0.6}], "agreement": {"margin": 0.05, "all methods": {"on_each_member's_sign": {"agree": 3, "disagree": 0}, "on_each_pair's_order": {"agree": 2, "disagree": 0, "too_close_to_tell": 1}}, "rev-vdW-DF2 against r²SCAN+rVV10": {"on_each_member's_sign": {"agree": 3, "disagree": 0}, "on_each_pair's_order": {"agree": 2, "disagree": 0, "too_close_to_tell": 1}, "mean_difference": 0.07, "mean_absolute_difference_as_percent_of_the_mean_size": 13.5, "mean_absolute_difference_in_changes_between_members_as_percent_of_their_mean_size": 21.7}, "RPBE-D3 against r²SCAN+rVV10": {"on_each_member's_sign": {"agree": 3, "disagree": 0}, "on_each_pair's_order": {"agree": 2, "disagree": 0, "too_close_to_tell": 1}, "mean_difference": -0.0333, "mean_absolute_difference_as_percent_of_the_mean_size": 11.5, "mean_absolute_difference_in_changes_between_members_as_percent_of_their_mean_size": 60.9}, "HSE06-D3 against r²SCAN+rVV10": {"on_each_member's_sign": {"agree": 3, "disagree": 0}, "on_each_pair's_order": {"agree": 2, "disagree": 0, "too_close_to_tell": 1}, "mean_difference": -0.08, "mean_absolute_difference_as_percent_of_the_mean_size": 15.4, "mean_absolute_difference_in_changes_between_members_as_percent_of_their_mean_size": 21.7}, "ωB97M-V against r²SCAN+rVV10": {"on_each_member's_sign": {"agree": 3, "disagree": 0}, "on_each_pair's_order": {"agree": 2, "disagree": 0, "too_close_to_tell": 1}, "mean_difference": -0.0167, "mean_absolute_difference_as_percent_of_the_mean_size": 3.2, "mean_absolute_difference_in_changes_between_members_as_percent_of_their_mean_size": 13.0}}}]}